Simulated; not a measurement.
{"reaction": "Al(CH3)2Cl + SiH2 → Al(SiH2CH3)(CH3)Cl", "what": "Insertion in the gas: SiH2 inserts into the Al–CH3 bond.", "about": "One reaction of two uncharged molecules in the gas. The first is a precursor for atomic layer or chemical vapour deposition, a fragment of one or the product of its earlier exchanges, and the other a co-reactant, etchant, by-product or radical that it may meet. Such reactions run where doses overlap, and are only analogues of those on a surface. The reaction was listed by rule, so the same pair may react faster in another way, and its molecules may never have been made. Each is taken as a monomer, though some, such as BH3 and many of Al's, dimerise. Formulas show which atoms are joined, and no multiple bonds.", "method": {"program": "PySCF 2.15.1, in Gaussian basis sets with density fitting. Elements beyond Kr have scalar-relativistic core potentials, and lighter ones no relativity.", "search": "The learned potential OrbMol-v2 searched each molecule's shapes, conformers and spins. It sought the path from random guesses with the bonds half made, and by drawing the free molecules together, and followed each saddle down on both sides. Isomers of one complex are taken to interconvert freely.", "structures": "The lowest few forms of each molecule and the lowest path's saddles were relaxed in ωB97X-D3(BJ), in def2-TZVP with def2-SVP on C and H. So were that path's intermediates, and the reactants' complex and the deepest one where the potential binds them by over 34 kJ/mol, in one whole spin. That functional also gave the harmonic vibrations (by finite differences), the dipoles, the Mayer bond orders and the Hirshfeld charges, whose free atoms are spherical, spin-restricted Hartree–Fock ones.", "energies": "Single points on those structures in def2-TZVPD, with no counterpoise correction. ωB97M-V is the main method, and each molecule has the spin that is lowest in it. Open shells are unrestricted, and so is a singlet saddle, pair's complex or molecule with a partly filled d shell, where ωB97X-D3(BJ) finds that lower. Those states were tested for stability only in that functional, from which the others start. The d⁰ molecules of Cr, Ru and Os were tested too, unless a doubt says otherwise, but are taken as open shells only where all four functionals prefer that by 8 kJ/mol or more, since exact exchange favours it. Other singlet molecules are restricted and untested. r²SCAN has no exact exchange, and usually puts barriers too low. Spin–orbit coupling is left out, but for the levels of free O, OH and halogen atoms, which are from separate first-order PBE0 runs in our DFT code.", "CCSD(T)": "On restricted Hartree–Fock orbitals with a frozen core, in def2-TZVPP, plus MP2's change on going to def2-QZVPP. It isn't extrapolated to a complete basis. Transition metals' outer s and p shells, and the d shells of Ga to Br and In to I, are correlated in these valence bases with no counterpoise correction, which overbinds their saddles and complexes (by up to 26 kJ/mol, or 39%, in a few tests in MP2).", "thermal_terms": "Ideal gases at 1 bar, of rigid rotors with unscaled harmonic vibrations, each in one conformer. The entropy of modes under about 100 cm⁻¹ is damped by Grimme's formula. All the methods share these terms.", "rates": "Transition-state theory from the free reactants over each saddle, with Eckart's tunnelling. That is in series with their meeting, as hard spheres 5 Å across, and with the products' parting, by detailed balance with such a meeting (or for a single product, with its falling apart at kT/h). They're forward rates, in the limit of high pressure, with any complex in a steady state. An error of 10 kJ/mol changes one eightfold at 300 °C. The shared entropies' error can be tenfold too, and isn't in the spread."}, "known_errors": ["Against measurements on small molecules, ωB97M-V missed three of our five marks. Its reaction enthalpies are off by 7 kJ/mol on average (8%) in 27 cases with no transition metal, which passed, and by 20 (24%) in 14 with one, which missed. Its 16 rates of abstraction are off threefold on average, which passed. Its 12 other rates are off twentyfold, and their changes between like cases by 106%, which missed. The worst are its only two of transition metals: Ti(NMe2)4 with NH3 is ten million times too slow, for no known reason, and Fe(CO)4 with H2, which changes spin, 20,000 times too fast. Its 20 activation energies are off by 7 kJ/mol (42%), which missed. In that order CCSD(T), which lacks that Ti case, is off by 6%, 16%, elevenfold, eightfold and 21%. Four more cases have no calculated rate. Nearly all the rates are of silanes and germanes, and none is of Mo, W, Ru, Rh or Ir, nor of an exchange between centres, a silylation, an addition to an oxo or a transfer of O.", "In 47 random cases with a rate, most of them small, a separate search from other random starts gave one over ten times higher in 1 (2%), by 300,000 times, and over ten times lower in 2.", "DFT refines only the potential's lowest saddle for a stage, unless that fails. "], "molecules": {"Al(CH3)2Cl": {"spin": "singlet", "reacting_bonds": ["Al–C 1.94 Å, order 1.10"], "charges_e": ["Al +0.58"], "dipole_D": 2.18, "symmetry_number": 2}, "SiH2": {"spin": "singlet", "dipole_D": 0.27, "symmetry_number": 2}, "Al(SiH2CH3)(CH3)Cl": {"spin": "singlet", "reacting_bonds": ["Al–Si 2.43 Å, order 0.93", "Si–C 1.88 Å, order 1.11"], "charges_e": ["Al +0.47", "Si +0.15"], "dipole_D": 1.3, "symmetry_number": 1}}, "the_parted_bond_in_the_product": "Al–C 3.58 Å, order 0.00", "reaction_enthalpy_at_298_K_kJ_mol": {"ωB97M-V": -208.3, "PW6B95-D3(BJ)": -225.1, "PBE0-D3(BJ)": -240.2, "r²SCAN-D4": -240.3, "CCSD(T)": -215.7, "range": "32.0 kJ/mol, 14% of their mean size", "signs": "agree"}, "of_which_zero_point_kJ_mol": 18.3, "reaction_entropy_at_298_K_J_mol_K": -147.3, "ωB97M-V_reaction_free_energy_at_1_bar_kJ_mol": {"100 °C": -152.9, "200 °C": -137.7, "300 °C": -122.5, "400 °C": -107.4}, "paths": [{"whole_spin": "singlet", "tries": 64, "path": "The lowest found. A lower one may exist.", "stages": [{"no_barrier": "On the potential the free reactants can fall together into the product with no barrier. ωB97X-D3(BJ) single points at 24 places on that approach, from +1 to -259 kJ/mol over those molecules in their lowest spins, show none over 4 kJ/mol, though one between two of them wouldn't show, and that functional and basis tend to bind more than ωB97M-V does."}], "lowest_complexes_found": [{"what": "the reactants' complex", "enthalpy_over_the_free_reactants_at_298_K_kJ_mol": {"ωB97M-V": -117.1, "PW6B95-D3(BJ)": -130.7, "PBE0-D3(BJ)": -133.6, "r²SCAN-D4": -133.9, "range": "16.8 kJ/mol, 13% of their mean size", "signs": "agree"}, "entropy_at_298_K_J_mol_K": -156.0, "parting": ["Al–C 1.94 Å, order 1.11"], "forming": ["Al–Si 2.83 Å, order 0.24", "Si–C 3.97 Å, order 0.00"], "other_bonds_between_the_two": ["Al–H 1.80 Å, order 0.35", "Cl–Si 2.33 Å, order 0.65"], "charge_on_the_first_reactants_atoms_e": 0.06}]}], "rates": {"no_saddle": "The methods enter only by the reaction's free energy, so their agreement says nothing of the rate's error.", "°C": [100, 200, 300, 400], "log10_rate_constant_cm3_per_molecule_and_s": {"hard spheres": [-9.3, -9.3, -9.2, -9.2]}, "ωB97M-V_log10_chance_per_collision": [0.0, 0.0, 0.0, 0.0], "ωB97M-V_limited_at_300_°C_by": "the reactants' meeting, so this is only a ceiling, and the need to line up can make the real rate far lower"}, "doubts": ["A single product has to lose its energy in collisions, so at a reactor's low pressure the rate can be far lower, or the product may fall apart in another way."], "run_times": ["search over shapes, conformers and spins, with the learned potential OrbMol-v2, 3 runs (3 to 13 atoms): 13 to 39 s each on 4 vCPUs (AMD EPYC, Intel Xeon).", "ωB97X-D3(BJ) relaxations and vibrations, and single points in four functionals, in PySCF, 2 runs (3 to 10 atoms): 13 to 141 s each on 4 vCPUs (AMD EPYC).", "ωB97X-D3(BJ) relaxations and vibrations, and single points in four functionals, in PySCF (13 atoms): 213 s on 8 vCPUs (AMD EPYC).", "search for a reaction's path, with the learned potential OrbMol-v2 (13 atoms): 111 s on 16 vCPUs (Intel Xeon).", "ωB97X-D3(BJ) single points along a path, in PySCF (13 atoms): 143 s on 8 vCPUs (AMD EPYC).", "ωB97X-D3(BJ) relaxation of a complex, its vibrations, and single points in four functionals, in PySCF (13 atoms): 299 s on 8 vCPUs (AMD EPYC).", "CCSD(T) in a triple-zeta basis, and MP2 in that and a quadruple-zeta one, in PySCF, 2 runs (10 to 13 atoms): 167 to 730 s each on 8 vCPUs (AMD EPYC).", "CCSD(T) in a triple-zeta basis, and MP2 in that and a quadruple-zeta one, in PySCF (3 atoms): 7 s on 4 vCPUs (AMD EPYC)."]}